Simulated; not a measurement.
{"material": "P2/c ScTaO₄(110) on Pbcn CaB₂O₄(101)", "family": "junctions of semiconductors and insulators", "design": {"substrate": "CaB2O4", "film": "ScTaO4", "fit": 1}, "method": "One abrupt interface between two stoichiometric slabs in vacuum, at 0 K, with the film strained to the substrate. Indices are on the axes of each space group's standard setting. Each crystal was relaxed beforehand in r²SCAN+rVV10 in VASP. The learned potential PET-MAD ranked its faces and endings, and with D3 chose the arrangement, and but for magnetic metals and some other magnets set the film's thinning and inner displacements and each slab's far face, which DFT holds as they are. r²SCAN+rVV10 in our DFT code (PAW, 480 eV, dipole correction) relaxed up to 6 Å on each side of the interface, and the same atoms of each slab alone, for up to three pairs of endings. The values are those of the pair with the highest work of separation less the cost of its two cuts, which is the potential's less what the bare slabs gain in DFT. Band edges are those of the unstrained bulk crystals in HSE06, plus any spin–orbit shift from r²SCAN in VASP, lined up by the atoms' potentials in each slab's middle, and followed to the interface along any field there.", "check_against_measurements": {"summary": "The valence offsets were compared with published measurements on 103 pairs, whatever face was measured, and the conduction offsets on 40, many of them derived from measured gaps. They were 0.91 and 0.93 eV off (root mean square). Half of the valence offsets were within 0.38 eV, but 19 missed by over 1 eV, and the worst by 3.9 eV. Sorted afterwards, those with a face that is said to be made neutral by a partly filled plane, or with a warning of a field, did no better than predicting no change, and those with a gap of over 6 eV were about 1.2 eV off. The work and the dipole are unchecked. About a fifth of the library was added after this comparison: most of its magnets, ordered alloys and semimetals, every crystal of over 24 atoms, and those with Pr, Nd or a noble gas.", "properties": {"valence offset": {"bar": "missed, with a mean error in a change of 0.92 eV, against a bar of 0.35 and 1.76 for predicting no change", "least_change_taken_as_resolved": "0.95 eV"}, "conduction offset": {"bar": "missed, with a mean error in a change of 0.70 eV, against a bar of 0.35 and 1.42 for predicting no change", "least_change_taken_as_resolved": "0.95 eV"}}}, "warnings": ["Only those faces of CaB₂O₄ that have small cells were tried, so it may have one of lower energy.", "Nothing tests how far the two crystals would react in time, or whether this interface could be grown. Other faces, endings or oxygen contents can give very different values."], "caution": "Some of these results are doubtful; see the notes after them.", "substrate": {"formula": "CaB2O4", "space_group": "Pbcn", "lattice_lengths_A": [11.622, 4.276, 6.104], "face": "(101)", "cells_in_the_ending": 1, "outer_planes_before_relaxing": "O, BO at 0.4 Å, BO₂ at 0.9 Å, Ca₂ at 1.4 Å (the cut goes through a plane of BO₂, and leaves it partly filled, with BO)", "on_the_relaxed_bare_face": "each element's outermost atom lies at a depth of 0.0 Å for O, 0.3 Å for B and 1.5 Å for Ca", "hse06_gap_eV": 7.22, "r2scan_rvv10_gap_without_spin_orbit_coupling_eV": 5.96, "spin_orbit_coupling_included": false, "bare_ionisation_energy_eV": 8.23, "bare_electron_affinity_eV": 1.01}, "film": {"formula": "ScTaO4", "space_group": "P2/c", "lattice_lengths_A": [4.803, 5.675, 5.108], "face": "(110)", "cells_in_the_ending": 1, "outer_planes_before_relaxing": "ScTaO₂, O₂ at 0.8 Å, O₂ at 2.0 Å, ScTaO₂ at 2.7 Å", "on_the_relaxed_bare_face": "each element's outermost atom lies at a depth of 0.0 Å for O, 0.7 Å for Sc and 0.8 Å for Ta", "note": "The lattice lengths are the unstrained crystal's, and the bare levels the strained film's.", "hse06_gap_eV": 5.79, "r2scan_rvv10_gap_without_spin_orbit_coupling_eV": 4.66, "spin_orbit_coupling_included": true, "bare_ionisation_energy_eV": 8.19, "bare_electron_affinity_eV": 2.4}, "fit": "3 cells of ScTaO₄(110) on 2 of CaB₂O₄(101), with [1-11] along [010], in 112.3 Å² and 376 atoms; the film is strained by +3.5% and −4.8% in the plane and +1.1% along its normal", "values": {"valence_offset_eV": 0.89, "conduction_offset_eV": -0.54, "work_of_separation_J_per_m2": 0.79, "shortest_distance_across_A": 1.5, "interface_dipole_eV": 0.85, "alignment": "straddling (type I), with the lower conduction edge in ScTaO₄ and the higher valence edge in ScTaO₄"}, "standard_errors": {}, "definitions": {"valence_offset_eV": "The film's valence edge less the substrate's.", "conduction_offset_eV": "The film's conduction edge less the substrate's.", "work_of_separation_J_per_m2": "The energy to part the interface into two relaxed slabs, with the film still strained.", "shortest_distance_across_A": "The shortest distance between an atom of the substrate and one of the film.", "interface_dipole_eV": "How far joining raises the film's levels against the substrate's, from where a common vacuum level puts them."}, "search": ["the learned potential PET-MAD, with D3's dispersion, relaxed 32 placings, and has a work of separation of 0.81 J/m² for this one", "CaB₂O₄ ends, before relaxing and in one cell of its face, in O, BO at 0.4 Å, BO₂ at 0.9 Å, Ca₂ at 1.4 Å (the cut goes through a plane of BO₂, and leaves it partly filled, with BO)", "ScTaO₄ ends, before relaxing and in one cell of its face, in ScTaO₂, O₂ at 0.8 Å, O₂ at 2.0 Å, ScTaO₂ at 2.7 Å"], "other_endings": [], "bonding": "shortest distance across 1.50 Å (O–B, the film's atom first); contacts within 1.17 times their covalent radii and 0.7 Å of both atoms' shortest: O–B 0.9 per nm² at 1.50 Å, Ta–O 1.8 per nm² at 2.05–2.18 Å, Sc–O 2.7 per nm² at 2.17–2.48 Å, O–Ca 2.7 per nm² at 2.25–2.36 Å, Sc–B 0.9 per nm² at 2.81 Å", "structure": {"cell_A": [[8.553, 0.0, 0.0], [0.0, 13.127, 0.0], [0.0, 0.0, 51.2]], "symbols": "O O B O O B Ca Ca B O O B O O O O B O O B Ca Ca B O O B O O O O B O O B Ca Ca B O O B O O O O B O O B Ca Ca B O O B O O O O B O O B Ca Ca B O O B O O O O B O O B Ca Ca B O O B O O O O B O O B Ca Ca B O O B O O O O B O O B Ca Ca B O O B O O O O B O O B Ca Ca B O O B O O O O B O O B Ca Ca B O O B O O O O B O O B Ca Ca B O O B O O O O B O O B Ca Ca B O O B O O O O B O O B Ca Ca B O O B O O O O B O O B Ca Ca B O O B O O O O Sc Ta O O O O Ta Sc O O O O Sc Ta O O O O Ta Sc O O O O Sc Ta O O O O Ta Sc O O O O Sc Ta O O O O Sc Ta O O O O Sc Ta O O O O Ta Sc O O O O Sc Ta O O O O Ta Sc O O O O Sc Ta O O O O Ta Sc O O O O Sc Ta O O O O Ta Sc O O O O Sc Ta O O O O Sc Ta O O O O Sc Ta O O O O Ta Sc O O O O Sc Ta O O O O Ta Sc O O O O Sc Ta O O O O Ta Sc O O O O Sc Ta O O O O Ta Sc O O O O Sc Ta O O O O Sc Ta O O O O Sc Ta O O O O Ta Sc O O", "substrate_atoms": 196, "positions_from_the_learned_potential_A": [[1.17, 4.68, 6.85], [3.66, 6.22, 6.56], [0.72, 5.92, 6.77], [1.52, 7.07, 6.99], [3.32, 10.49, 7.62], [2.88, 7.03, 7.32], [0.98, 9.24, 7.93], [1.18, 2.99, 8.12], [2.9, 11.54, 8.27], [3.29, 7.84, 8.31], [1.51, 11.69, 8.48], [0.76, 12.79, 8.8], [3.65, 12.58, 8.86], [3.22, 3.16, 9.15], [1.2, 0.9, 9.08], [0.71, 4.46, 9.85], [3.61, 4.31, 9.72], [2.85, 5.35, 10.19], [0.98, 9.19, 10.22], [1.47, 5.5, 10.36], [3.3, 7.85, 10.57], [3.1, 1.23, 10.54], [1.42, 10.18, 10.98], [1.03, 6.56, 11.0], [2.8, 10.27, 11.2], [3.56, 11.36, 11.59], [0.66, 11.15, 11.63], [1.15, 1.69, 11.87], [3.12, 12.55, 11.96], [3.61, 3.09, 12.27], [0.72, 2.87, 12.3], [1.47, 3.96, 12.72], [3.29, 7.72, 12.91], [2.85, 4.06, 12.92], [0.98, 6.39, 13.29], [1.16, 12.95, 13.29], [2.85, 8.72, 13.67], [3.29, 5.05, 13.67], [1.47, 8.81, 13.86], [0.72, 9.9, 14.29], [3.61, 9.68, 14.32], [3.13, 0.26, 14.61], [1.15, 11.09, 14.68], [0.67, 1.67, 14.97], [3.56, 1.45, 15.0], [2.81, 2.54, 15.43], [0.99, 6.3, 15.62], [1.42, 2.64, 15.63], [3.3, 4.97, 16.0], [3.11, 11.53, 16.0], [1.42, 7.3, 16.37], [0.99, 3.64, 16.38], [2.81, 7.39, 16.57], [3.56, 8.48, 16.99], [0.67, 8.27, 17.02], [1.15, 11.97, 17.31], [3.13, 9.67, 17.39], [3.61, 0.25, 17.67], [0.72, 0.03, 17.7], [1.47, 1.12, 18.13], [3.29, 4.88, 18.32], [2.85, 1.22, 18.33], [0.98, 3.55, 18.7], [1.16, 10.11, 18.7], [2.85, 5.88, 19.07], [3.29, 2.22, 19.08], [1.47, 5.97, 19.27], [0.72, 7.06, 19.69], [3.61, 6.85, 19.73], [3.05, 10.53, 20.04], [1.14, 8.24, 20.13], [0.56, 11.95, 20.32], [3.49, 11.73, 20.37], [2.72, 12.83, 20.7], [1.04, 3.32, 21.03], [1.34, 12.9, 20.96], [3.32, 2.04, 21.44], [3.19, 8.7, 21.37], [1.49, 4.47, 21.52], [0.91, 0.71, 21.78], [2.85, 4.73, 21.43], [3.61, 5.62, 22.15], [0.73, 5.44, 22.15], [1.34, 9.11, 22.77], [3.24, 6.76, 22.77], [3.94, 10.44, 23.21], [0.95, 10.28, 23.24], [1.79, 11.31, 23.68], [2.82, 1.6, 23.9], [3.14, 11.22, 24.05], [0.85, 0.43, 24.06], [1.22, 7.09, 23.82], [2.46, 2.87, 24.15], [3.62, 11.91, 25.08], [1.22, 3.08, 24.82], [0.26, 4.15, 24.79], [3.28, 3.92, 23.85], [0.56, 5.41, 25.09], [5.44, 4.68, 6.85], [7.94, 6.22, 6.56], [5.0, 5.92, 6.77], [5.79, 7.07, 6.99], [7.59, 10.49, 7.62], [7.16, 7.03, 7.32], [5.26, 9.24, 7.93], [5.45, 2.99, 8.12], [7.18, 11.54, 8.27], [7.57, 7.84, 8.31], [5.79, 11.69, 8.48], [5.03, 12.79, 8.8], [7.93, 12.58, 8.86], [7.49, 3.16, 9.15], [5.47, 0.9, 9.08], [4.99, 4.46, 9.85], [7.88, 4.31, 9.72], [7.12, 5.35, 10.19], [5.26, 9.19, 10.22], [5.75, 5.5, 10.36], [7.58, 7.85, 10.57], [7.38, 1.23, 10.54], [5.7, 10.18, 10.98], [5.31, 6.56, 11.0], [7.08, 10.27, 11.2], [7.83, 11.36, 11.59], [4.94, 11.15, 11.63], [5.42, 1.69, 11.87], [7.4, 12.55, 11.96], [7.88, 3.09, 12.27], [4.99, 2.87, 12.3], [5.74, 3.96, 12.72], [7.57, 7.72, 12.91], [7.13, 4.06, 12.92], [5.25, 6.39, 13.29], [5.44, 12.95, 13.29], [7.13, 8.72, 13.67], [7.57, 5.05, 13.67], [5.74, 8.81, 13.86], [4.99, 9.9, 14.29], [7.88, 9.68, 14.32], [7.4, 0.26, 14.61], [5.43, 11.09, 14.68], [4.95, 1.67, 14.97], [7.84, 1.45, 15.0], [7.09, 2.54, 15.43], [5.26, 6.3, 15.62], [5.7, 2.64, 15.63], [7.58, 4.97, 16.0], [7.39, 11.53, 16.0], [5.7, 7.3, 16.37], [5.26, 3.64, 16.38], [7.09, 7.39, 16.57], [7.84, 8.48, 16.99], [4.95, 8.27, 17.02], [5.43, 11.97, 17.31], [7.4, 9.67, 17.39], [7.88, 0.25, 17.67], [4.99, 0.03, 17.7], [5.74, 1.12, 18.13], [7.57, 4.88, 18.32], [7.13, 1.22, 18.33], [5.25, 3.55, 18.7], [5.44, 10.11, 18.7], [7.13, 5.88, 19.07], [7.57, 2.22, 19.08], [5.74, 5.97, 19.27], [4.99, 7.06, 19.69], [7.88, 6.85, 19.73], [7.3, 10.53, 20.11], [5.42, 8.24, 20.15], [4.87, 11.95, 20.34], [7.73, 11.73, 20.45], [6.97, 12.8, 20.92], [5.33, 3.26, 21.04], [5.58, 12.82, 21.15], [7.58, 2.04, 21.41], [7.45, 8.66, 21.42], [5.76, 4.38, 21.61], [5.07, 0.52, 22.05], [7.14, 4.56, 21.71], [7.89, 5.59, 22.25], [5.0, 5.43, 22.1], [5.72, 8.97, 22.96], [7.47, 6.73, 22.82], [8.13, 10.54, 23.28], [5.27, 10.11, 23.46], [6.02, 11.01, 24.25], [7.29, 1.53, 23.84], [7.42, 11.2, 24.28], [5.01, 0.54, 24.42], [5.39, 6.93, 23.86], [6.78, 2.71, 24.23], [8.02, 12.03, 25.13], [5.4, 2.81, 24.35], [4.4, 3.85, 24.8], [7.54, 3.84, 24.4], [5.02, 5.1, 25.03], [6.18, 2.62, 44.6], [0.64, 4.18, 44.64], [4.78, 1.25, 43.98], [7.81, 3.16, 43.85], [8.46, 1.51, 43.44], [3.33, 2.42, 43.38], [7.52, 4.09, 42.24], [5.64, 0.57, 42.25], [3.03, 3.07, 41.69], [5.86, 5.18, 41.58], [6.92, 7.02, 41.38], [4.99, 3.31, 41.3], [3.54, 1.39, 40.62], [7.35, 1.99, 40.5], [8.48, 3.84, 40.3], [5.51, 1.66, 40.22], [2.81, 4.15, 39.76], [6.72, 4.79, 39.64], [5.18, 2.39, 38.54], [0.5, 3.07, 38.45], [6.35, 5.55, 37.97], [3.41, 3.35, 37.91], [4.51, 5.16, 37.72], [8.34, 5.8, 37.62], [6.87, 3.92, 36.88], [5.0, 0.18, 36.78], [6.1, 1.99, 36.59], [0.31, 4.16, 36.53], [6.16, 6.64, 36.06], [4.33, 2.94, 35.96], [8.54, 4.88, 34.83], [6.71, 1.19, 34.74], [4.01, 3.66, 34.26], [6.77, 5.84, 34.21], [7.88, 7.65, 34.02], [6.0, 3.91, 33.92], [4.53, 2.03, 33.17], [8.36, 2.66, 33.07], [0.91, 4.48, 32.88], [6.53, 2.27, 32.83], [3.82, 4.75, 32.35], [7.69, 5.43, 32.26], [6.21, 3.0, 31.14], [1.52, 3.63, 31.09], [4.46, 3.93, 30.5], [7.39, 6.21, 30.58], [5.56, 5.83, 30.3], [3.63, 2.02, 30.2], [7.92, 4.54, 29.5], [5.96, 0.79, 29.37], [7.04, 2.64, 29.12], [4.14, 0.38, 29.07], [7.37, 7.36, 28.49], [5.3, 3.64, 28.59], [3.71, 1.04, 27.42], [7.39, 1.87, 27.31], [5.19, 4.78, 27.03], [8.43, 6.4, 26.87], [3.87, 3.44, 26.15], [6.98, 5.06, 26.84], [3.33, 6.99, 44.6], [6.34, 8.55, 44.64], [1.93, 5.62, 43.98], [4.96, 7.54, 43.85], [5.6, 5.88, 43.44], [0.48, 6.79, 43.38], [4.67, 8.47, 42.24], [2.79, 4.95, 42.25], [0.18, 7.45, 41.69], [3.01, 9.56, 41.58], [4.07, 11.4, 41.38], [2.14, 7.68, 41.3], [0.69, 5.76, 40.62], [4.5, 6.37, 40.5], [5.63, 8.21, 40.3], [2.66, 6.04, 40.22], [8.52, 8.53, 39.76], [3.87, 9.16, 39.64], [2.33, 6.77, 38.54], [6.2, 7.45, 38.45], [3.5, 9.92, 37.97], [0.56, 7.72, 37.91], [1.66, 9.54, 37.72], [5.49, 10.17, 37.62], [4.02, 8.29, 36.88], [2.14, 4.55, 36.78], [3.25, 6.36, 36.59], [6.01, 8.54, 36.53], [3.31, 11.01, 36.06], [1.48, 7.31, 35.96], [5.69, 9.26, 34.83], [3.86, 5.56, 34.74], [1.16, 8.04, 34.26], [3.92, 10.21, 34.21], [5.03, 12.02, 34.02], [3.15, 8.29, 33.92], [1.68, 6.4, 33.17], [5.51, 7.04, 33.07], [6.61, 8.85, 32.88], [3.67, 6.65, 32.83], [0.97, 9.13, 32.35], [4.84, 9.8, 32.26], [3.27, 7.46, 31.19], [7.25, 8.08, 31.03], [1.46, 8.4, 30.47], [4.5, 10.54, 30.56], [2.65, 10.18, 30.29], [0.83, 6.43, 30.26], [5.04, 8.89, 29.48], [3.17, 5.17, 29.56], [4.15, 7.02, 29.33], [1.35, 4.73, 29.28], [4.26, 11.61, 28.56], [2.46, 8.04, 28.58], [1.36, 5.44, 27.59], [4.54, 6.42, 27.46], [2.27, 8.96, 26.96], [4.88, 11.09, 26.65], [0.95, 8.03, 25.95], [3.87, 9.23, 26.09], [0.48, 11.37, 44.6], [3.49, 12.93, 44.64], [7.63, 10.0, 43.98], [2.11, 11.91, 43.85], [2.75, 10.26, 43.44], [6.18, 11.17, 43.38], [1.82, 12.85, 42.24], [8.49, 9.33, 42.25], [5.88, 11.82, 41.69], [0.16, 0.81, 41.58], [1.21, 2.65, 41.38], [7.84, 12.06, 41.3], [6.39, 10.14, 40.62], [1.65, 10.75, 40.5], [2.78, 12.59, 40.3], [8.36, 10.41, 40.22], [5.67, 12.9, 39.76], [1.02, 0.41, 39.64], [8.03, 11.14, 38.54], [3.35, 11.83, 38.45], [0.65, 1.17, 37.97], [6.26, 12.1, 37.91], [7.36, 0.78, 37.72], [2.63, 1.42, 37.62], [1.17, 12.67, 36.88], [7.85, 8.93, 36.78], [0.4, 10.74, 36.59], [3.16, 12.91, 36.53], [0.46, 2.26, 36.06], [7.18, 11.69, 35.96], [2.84, 0.51, 34.83], [1.01, 9.94, 34.74], [6.86, 12.41, 34.26], [1.07, 1.46, 34.21], [2.17, 3.27, 34.02], [0.3, 12.66, 33.92], [7.39, 10.78, 33.17], [2.66, 11.42, 33.07], [3.76, 0.1, 32.88], [0.82, 11.03, 32.83], [6.67, 0.37, 32.35], [1.99, 1.05, 32.26], [0.45, 11.76, 31.15], [4.36, 12.42, 31.03], [7.23, 12.73, 30.47], [1.64, 1.73, 30.56], [8.36, 1.42, 30.27], [6.45, 10.82, 30.14], [2.15, 0.12, 29.5], [0.23, 9.6, 29.31], [1.33, 11.38, 29.17], [6.94, 9.2, 28.93], [1.52, 2.86, 28.62], [8.15, 12.37, 28.5], [6.51, 9.96, 27.33], [1.76, 10.67, 27.31], [7.77, 0.11, 26.89], [2.22, 2.17, 26.85], [5.95, 12.77, 26.43], [0.98, 0.69, 26.31]], "relaxed_positions_A": [[1.17, 4.68, 6.85], [3.66, 6.22, 6.56], [0.72, 5.92, 6.77], [1.52, 7.07, 6.99], [3.32, 10.49, 7.62], [2.88, 7.03, 7.32], [0.98, 9.24, 7.93], [1.18, 2.99, 8.12], [2.9, 11.54, 8.27], [3.29, 7.84, 8.31], [1.51, 11.69, 8.48], [0.76, 12.79, 8.8], [3.65, 12.58, 8.86], [3.22, 3.16, 9.15], [1.2, 0.9, 9.08], [0.71, 4.46, 9.85], [3.61, 4.31, 9.72], [2.85, 5.35, 10.19], [0.98, 9.19, 10.22], [1.47, 5.5, 10.36], [3.3, 7.85, 10.57], [3.1, 1.23, 10.54], [1.42, 10.18, 10.98], [1.03, 6.56, 11.0], [2.8, 10.27, 11.2], [3.56, 11.36, 11.59], [0.66, 11.15, 11.63], [1.15, 1.69, 11.87], [3.12, 12.55, 11.96], [3.61, 3.09, 12.27], [0.72, 2.87, 12.3], [1.47, 3.96, 12.72], [3.29, 7.72, 12.91], [2.85, 4.06, 12.92], [0.98, 6.39, 13.29], [1.16, 12.95, 13.29], [2.85, 8.72, 13.67], [3.29, 5.05, 13.67], [1.47, 8.81, 13.86], [0.72, 9.9, 14.29], [3.61, 9.68, 14.32], [3.13, 0.26, 14.61], [1.15, 11.09, 14.68], [0.67, 1.67, 14.97], [3.56, 1.45, 15.0], [2.81, 2.54, 15.43], [0.99, 6.3, 15.62], [1.42, 2.64, 15.63], [3.3, 4.97, 16.0], [3.11, 11.53, 16.0], [1.42, 7.3, 16.37], [0.99, 3.64, 16.38], [2.81, 7.39, 16.57], [3.56, 8.48, 16.99], [0.67, 8.27, 17.02], [1.15, 11.97, 17.31], [3.13, 9.67, 17.39], [3.61, 0.25, 17.67], [0.72, 0.03, 17.7], [1.47, 1.12, 18.13], [3.29, 4.88, 18.32], [2.85, 1.22, 18.33], [0.98, 3.55, 18.7], [1.16, 10.11, 18.7], [2.85, 5.88, 19.07], [3.29, 2.22, 19.08], [1.47, 5.97, 19.27], [0.72, 7.06, 19.69], [3.61, 6.85, 19.73], [3.05, 10.54, 20.03], [1.15, 8.24, 20.11], [0.56, 11.96, 20.3], [3.49, 11.74, 20.36], [2.71, 12.84, 20.7], [1.05, 3.34, 21.04], [1.34, 12.91, 20.96], [3.33, 2.06, 21.47], [3.18, 8.7, 21.38], [1.5, 4.49, 21.52], [0.9, 0.72, 21.77], [2.86, 4.75, 21.41], [3.62, 5.64, 22.14], [0.73, 5.47, 22.14], [1.32, 9.11, 22.75], [3.25, 6.77, 22.77], [3.92, 10.45, 23.15], [0.94, 10.3, 23.2], [1.78, 11.32, 23.63], [2.81, 1.59, 23.9], [3.13, 11.23, 24.01], [0.84, 0.43, 24.07], [1.24, 7.09, 23.84], [2.44, 2.87, 24.14], [3.6, 11.9, 25.04], [1.2, 3.07, 24.78], [0.25, 4.15, 24.76], [3.27, 3.91, 23.81], [0.55, 5.4, 25.06], [5.44, 4.68, 6.85], [7.94, 6.22, 6.56], [5.0, 5.92, 6.77], [5.79, 7.07, 6.99], [7.59, 10.49, 7.62], [7.16, 7.03, 7.32], [5.26, 9.24, 7.93], [5.45, 2.99, 8.12], [7.18, 11.54, 8.27], [7.57, 7.84, 8.31], [5.79, 11.69, 8.48], [5.03, 12.79, 8.8], [7.93, 12.58, 8.86], [7.49, 3.16, 9.15], [5.47, 0.9, 9.08], [4.99, 4.46, 9.85], [7.88, 4.31, 9.72], [7.12, 5.35, 10.19], [5.26, 9.19, 10.22], [5.75, 5.5, 10.36], [7.58, 7.85, 10.57], [7.38, 1.23, 10.54], [5.7, 10.18, 10.98], [5.31, 6.56, 11.0], [7.08, 10.27, 11.2], [7.83, 11.36, 11.59], [4.94, 11.15, 11.63], [5.42, 1.69, 11.87], [7.4, 12.55, 11.96], [7.88, 3.09, 12.27], [4.99, 2.87, 12.3], [5.74, 3.96, 12.72], [7.57, 7.72, 12.91], [7.13, 4.06, 12.92], [5.25, 6.39, 13.29], [5.44, 12.95, 13.29], [7.13, 8.72, 13.67], [7.57, 5.05, 13.67], [5.74, 8.81, 13.86], [4.99, 9.9, 14.29], [7.88, 9.68, 14.32], [7.4, 0.26, 14.61], [5.43, 11.09, 14.68], [4.95, 1.67, 14.97], [7.84, 1.45, 15.0], [7.09, 2.54, 15.43], [5.26, 6.3, 15.62], [5.7, 2.64, 15.63], [7.58, 4.97, 16.0], [7.39, 11.53, 16.0], [5.7, 7.3, 16.37], [5.26, 3.64, 16.38], [7.09, 7.39, 16.57], [7.84, 8.48, 16.99], [4.95, 8.27, 17.02], [5.43, 11.97, 17.31], [7.4, 9.67, 17.39], [7.88, 0.25, 17.67], [4.99, 0.03, 17.7], [5.74, 1.12, 18.13], [7.57, 4.88, 18.32], [7.13, 1.22, 18.33], [5.25, 3.55, 18.7], [5.44, 10.11, 18.7], [7.13, 5.88, 19.07], [7.57, 2.22, 19.08], [5.74, 5.97, 19.27], [4.99, 7.06, 19.69], [7.88, 6.85, 19.73], [7.3, 10.53, 20.1], [5.42, 8.24, 20.13], [4.87, 11.96, 20.33], [7.73, 11.74, 20.44], [6.97, 12.81, 20.91], [5.34, 3.28, 21.04], [5.58, 12.83, 21.14], [7.58, 2.05, 21.43], [7.45, 8.68, 21.43], [5.77, 4.4, 21.6], [5.06, 0.53, 22.03], [7.15, 4.58, 21.69], [7.89, 5.61, 22.25], [5.01, 5.44, 22.1], [5.71, 8.98, 22.94], [7.47, 6.74, 22.82], [8.11, 10.57, 23.21], [5.26, 10.13, 23.41], [6.01, 11.06, 24.16], [7.28, 1.52, 23.82], [7.4, 11.23, 24.22], [5.0, 0.53, 24.44], [5.41, 6.94, 23.9], [6.76, 2.71, 24.22], [8.01, 12.02, 25.09], [5.39, 2.81, 24.34], [4.38, 3.84, 24.78], [7.52, 3.85, 24.37], [4.98, 5.11, 25.0], [6.16, 2.63, 44.58], [0.62, 4.18, 44.62], [4.76, 1.26, 43.96], [7.79, 3.17, 43.83], [8.44, 1.52, 43.43], [3.31, 2.42, 43.37], [7.5, 4.1, 42.22], [5.62, 0.58, 42.23], [3.01, 3.08, 41.67], [5.84, 5.19, 41.56], [6.9, 7.03, 41.36], [4.97, 3.32, 41.28], [3.52, 1.4, 40.61], [7.33, 2.0, 40.48], [8.46, 3.84, 40.28], [5.49, 1.67, 40.2], [2.79, 4.16, 39.75], [6.7, 4.8, 39.62], [5.16, 2.4, 38.52], [0.48, 3.08, 38.43], [6.33, 5.55, 37.95], [3.39, 3.36, 37.89], [4.49, 5.17, 37.71], [8.32, 5.8, 37.6], [6.85, 3.92, 36.86], [4.98, 0.18, 36.76], [6.08, 1.99, 36.57], [0.29, 4.17, 36.51], [6.14, 6.64, 36.04], [4.31, 2.95, 35.94], [8.52, 4.89, 34.81], [6.69, 1.2, 34.72], [3.99, 3.67, 34.24], [6.75, 5.85, 34.19], [7.86, 7.66, 34.0], [5.98, 3.92, 33.9], [4.51, 2.04, 33.15], [8.34, 2.67, 33.05], [0.89, 4.48, 32.87], [6.51, 2.28, 32.81], [3.8, 4.76, 32.33], [7.67, 5.44, 32.24], [6.19, 3.0, 31.11], [1.5, 3.64, 31.06], [4.44, 3.93, 30.5], [7.37, 6.2, 30.56], [5.54, 5.83, 30.28], [3.62, 2.02, 30.18], [7.89, 4.54, 29.48], [5.95, 0.78, 29.34], [7.02, 2.64, 29.11], [4.13, 0.38, 29.08], [7.36, 7.35, 28.48], [5.29, 3.64, 28.56], [3.71, 1.03, 27.4], [7.37, 1.86, 27.28], [5.16, 4.77, 27.01], [8.4, 6.4, 26.85], [3.83, 3.44, 26.12], [6.95, 5.06, 26.8], [3.31, 7.0, 44.58], [6.32, 8.56, 44.62], [1.91, 5.63, 43.96], [4.94, 7.55, 43.83], [5.58, 5.89, 43.43], [0.46, 6.8, 43.37], [4.65, 8.48, 42.22], [2.77, 4.96, 42.23], [0.16, 7.46, 41.67], [2.99, 9.57, 41.56], [4.05, 11.41, 41.36], [2.12, 7.69, 41.28], [0.67, 5.77, 40.61], [4.48, 6.38, 40.48], [5.61, 8.22, 40.28], [2.64, 6.05, 40.2], [8.5, 8.53, 39.75], [3.85, 9.17, 39.62], [2.31, 6.78, 38.52], [6.18, 7.46, 38.43], [3.48, 9.93, 37.95], [0.54, 7.73, 37.89], [1.64, 9.54, 37.71], [5.47, 10.18, 37.6], [4.0, 8.3, 36.86], [2.13, 4.56, 36.76], [3.23, 6.37, 36.57], [5.99, 8.54, 36.51], [3.29, 11.02, 36.04], [1.46, 7.32, 35.94], [5.67, 9.27, 34.81], [3.84, 5.57, 34.72], [1.14, 8.04, 34.24], [3.9, 10.22, 34.19], [5.01, 12.03, 34.0], [3.13, 8.29, 33.9], [1.66, 6.41, 33.15], [5.49, 7.05, 33.05], [6.59, 8.86, 32.87], [3.66, 6.66, 32.81], [0.95, 9.13, 32.33], [4.82, 9.81, 32.24], [3.25, 7.46, 31.16], [7.23, 8.08, 30.99], [1.45, 8.41, 30.47], [4.49, 10.53, 30.54], [2.63, 10.18, 30.28], [0.82, 6.42, 30.24], [5.02, 8.89, 29.46], [3.16, 5.16, 29.52], [4.13, 7.02, 29.31], [1.34, 4.73, 29.27], [4.26, 11.6, 28.56], [2.45, 8.04, 28.56], [1.33, 5.43, 27.57], [4.53, 6.42, 27.44], [2.24, 8.95, 26.94], [4.86, 11.07, 26.67], [0.92, 8.03, 25.94], [3.84, 9.21, 26.05], [0.46, 11.38, 44.58], [3.47, 12.94, 44.62], [7.61, 10.01, 43.96], [2.09, 11.92, 43.83], [2.73, 10.27, 43.43], [6.17, 11.17, 43.37], [1.8, 12.85, 42.22], [8.47, 9.33, 42.23], [5.86, 11.83, 41.67], [0.14, 0.82, 41.56], [1.2, 2.65, 41.36], [7.82, 12.07, 41.28], [6.37, 10.15, 40.61], [1.63, 10.75, 40.48], [2.76, 12.6, 40.28], [8.34, 10.42, 40.2], [5.65, 12.91, 39.75], [1.0, 0.42, 39.62], [8.01, 11.15, 38.52], [3.33, 11.83, 38.43], [0.63, 1.18, 37.95], [6.24, 12.11, 37.89], [7.35, 0.79, 37.71], [2.61, 1.43, 37.6], [1.15, 12.68, 36.86], [7.83, 8.93, 36.76], [0.38, 10.75, 36.57], [3.14, 12.92, 36.51], [0.44, 2.27, 36.04], [7.16, 11.7, 35.94], [2.82, 0.52, 34.81], [0.99, 9.95, 34.72], [6.84, 12.42, 34.24], [1.05, 1.47, 34.19], [2.15, 3.28, 34.0], [0.28, 12.67, 33.9], [7.37, 10.79, 33.15], [2.64, 11.42, 33.05], [3.74, 0.11, 32.87], [0.8, 11.03, 32.81], [6.65, 0.38, 32.33], [1.97, 1.06, 32.24], [0.43, 11.77, 31.12], [4.34, 12.43, 31.01], [7.21, 12.73, 30.47], [1.62, 1.73, 30.54], [8.34, 1.42, 30.26], [6.45, 10.82, 30.13], [2.14, 0.12, 29.49], [0.22, 9.6, 29.28], [1.32, 11.38, 29.16], [6.93, 9.19, 28.93], [1.51, 2.85, 28.61], [8.13, 12.37, 28.48], [6.49, 9.95, 27.31], [1.79, 10.68, 27.3], [7.75, 0.1, 26.88], [2.21, 2.16, 26.85], [5.94, 12.74, 26.41], [0.97, 0.68, 26.3]], "largest_force_eV_per_A": 0.031}, "notes_on_the_results": {"warnings": ["CaB₂O₄'s bare levels, and so the dipole, are those of its partly filled plane, and may be far from a real surface's. So may the line-up, where the crystals hardly bond.", "The joined cell has rearranged, moving an atom of O in CaB₂O₄ by 1.4 Å, and another search could end elsewhere."]}, "run_times": ["structure search with the learned potential PET-MAD and D3 (376 atoms): 1,461 s on 16 vCPUs (Intel Xeon).", "r²SCAN+rVV10 potentials and edges of a bulk crystal in our DFT code, 2 runs (12 to 28 atoms): 5 to 9 s each on 16 vCPUs (AMD EPYC).", "HSE06 band edges of a bulk crystal in our DFT code (28 atoms): 10 s on 60 vCPUs (AMD EPYC).", "HSE06 band edges of a bulk crystal in our DFT code (12 atoms): 11 s on 16 vCPUs (AMD EPYC).", "r²SCAN+rVV10 relaxation of a slab in our DFT code, 3 runs (180 to 376 atoms): 183 to 2,798 s each on 16 vCPUs (AMD EPYC, Intel Xeon).", "r²SCAN+rVV10 single point of a slab in our DFT code (376 atoms): 337 s on 60 vCPUs (Intel Xeon).", "r²SCAN+rVV10 single point of a slab in our DFT code, 2 runs (180 to 196 atoms): 112 to 127 s each on 16 vCPUs (AMD EPYC)."]}